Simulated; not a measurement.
{"property": "wetting of a surface by a metal: the energies of its first pseudomorphic layers", "metal": "V", "substrate": "Pd(110)", "series": ["Whole layers on Pd(110), by the metal", "Whole layers of V, by the substrate"], "slab": "The slab was cut from the bulk crystal, and its lowest 3 atoms are held. Its cell has 11 atoms.", "method": "Plane-wave PAW DFT, with a dipole correction, a 17×12 k-mesh shifted off Γ and 0.15 eV of Gaussian smearing, from which the energies are extrapolated to none. r²SCAN+rVV10 (cutoff 450 eV) chose the structures. PBEsol (420 eV), rev-vdW-DF2 (420 eV) and RPBE (420 eV) relaxed those again wherever they give a value, with no wider search. Each of these has its own lattice constant. In the DFT code each final energy had a search for lower electronic states with collinear spins, which doesn't try every magnetic order. There is no spin–orbit, zero-point or thermal term, and no vibrations were calculated. The free atom is in each method's lowest state, which needn't be the real atom's.", "search": "Each layer has one atom in the face's smallest cell. It was relaxed from each deep hollow of the best stack so far. The stacks of two and three were also built whole on the clean slab, with each layer in either of its two deepest places, and relaxed. Each method then relaxed the best again from a shifted start with no symmetry, while the other places may be saddles. The buried layer began as the first, with its atom and the substrate's top one swapped. The face's smallest cell allows nothing with a longer period, such as a slightly denser or looser layer, a dislocation, a ripple, or an alloy or antiferromagnetic order within a layer, any of which could lie lower. The clean face is unreconstructed too, which favours wetting where the real one reconstructs.", "definitions": "A layer's energy is the best stack's with it less the best without it, for each atom, over the unstrained bulk metal. If the first is negative, a whole layer is lower than large islands on this bare surface, so the metal wets it in equilibrium. If it's positive, this pseudomorphic layer alone doesn't wet.", "known_errors": "This method missed our own mark against measurements. In r²SCAN+rVV10 the first layer's sign gave the observed growth in 29 of 35 pairs, and wrongly said 'wets' in 1 and 'does not wet' in 5, while guessing that metals alone are wetted gets 29. Most of the latter misses are cobalt's. Real growth needn't be in equilibrium, and no nitride or carbide was among those pairs. On twelve of their own faces, metals' layers, which should be zero, were within 0.04 eV of it (about 1% of their cohesive energies). The smallest cell can hold a layer that isn't stable. ", "doubts": ["Some of these results are doubtful; see the notes after them."], "layers'_energies_over_the_bulk_metal_eV": {"layer 1": {"r²SCAN+rVV10": -0.3, "PBEsol": -0.09, "rev-vdW-DF2": -0.07, "RPBE": 0.01}, "layer 2": {"r²SCAN+rVV10": 0.32, "PBEsol": 0.49, "rev-vdW-DF2": 0.49, "RPBE": 0.48}, "layer 3": {"r²SCAN+rVV10": -0.16, "PBEsol": -0.41, "rev-vdW-DF2": -0.4, "RPBE": -0.3}}, "agreement_on_the_sign": {"layer 1": "too close to tell, as a value is within 0.04 eV of zero", "layer 2": "all 4 methods agree", "layer 3": "all 4 methods agree"}, "first_layer's_change_of_the_surface_energy_J_per_m2": {"r²SCAN+rVV10": -0.44, "PBEsol": -0.13, "rev-vdW-DF2": -0.1, "RPBE": 0.01}, "first_layer's_binding_against_free_atoms_eV": {"r²SCAN+rVV10": 5.21, "PBEsol": 6.06, "rev-vdW-DF2": 5.63, "RPBE": 4.83}, "first_layer_buried_under_the_substrate's_top_layer_over_lying_on_it_eV": {"r²SCAN+rVV10": -0.53, "PBEsol": -0.69, "rev-vdW-DF2": -0.67, "RPBE": -0.68}, "free_atom's_unpaired_electrons": {"r²SCAN+rVV10": 5.0, "PBEsol": 5.0, "rev-vdW-DF2": 5.0, "RPBE": 5.0}, "bulk_metal_cohesive_energy_eV": {"r²SCAN+rVV10": 4.91, "PBEsol": 5.97, "rev-vdW-DF2": 5.56, "RPBE": 4.83}, "in_r²SCAN+rVV10": {"surface_cell_ang": [[2.751, 0.0], [0.0, 3.89]], "bulk_metal": "bcc, with a = 2.975 Å", "principal_strains_of_the_layers_percent": {"against fcc (110) at the same volume per atom": [3.8, 3.8]}, "clean_slab": {"work_function_eV": 4.79}, "with 1 layer": {"neighbours_beneath_from_the_first_layer_up": ["1 Pd at 2.52 Å and 4 Pd at 2.60 Å, and straight above Pd at a depth of 2.52 Å"], "bader_charges_from_the_first_layer_up_e": [0.88], "Hirshfeld_moments_from_the_first_layer_up_muB": [-2.53], "top_layer's_d_band_centre_within_-10_to_8_eV_of_the_Fermi_level_eV": 0.58, "work_function_eV": 3.86, "atoms_ang": ["Pd 0.000 0.000 2.000", "Pd 1.376 1.945 3.376", "Pd 0.000 0.000 4.751", "Pd 1.376 1.945 6.140", "Pd 0.000 0.000 7.505", "Pd 1.376 1.945 8.889", "Pd 0.000 0.000 10.268", "Pd 1.376 1.945 11.650", "Pd 0.000 0.000 13.038", "Pd 1.376 1.945 14.439", "Pd 0.000 0.000 15.907", "V 1.376 1.945 16.958"]}, "with 2 layers": {"neighbours_beneath_from_the_first_layer_up": ["1 Pd at 2.60 Å and 4 Pd at 2.65 Å, and straight above Pd at a depth of 2.60 Å", "1 Pd at 2.62 Å and 4 V at 2.79 Å, and straight above Pd at a depth of 2.62 Å"], "bader_charges_from_the_first_layer_up_e": [0.59, 0.26], "Hirshfeld_moments_from_the_first_layer_up_muB": [-1.56, 2.48], "top_layer's_d_band_centre_within_-10_to_8_eV_of_the_Fermi_level_eV": 0.91, "work_function_eV": 3.9, "atoms_ang": ["Pd 0.000 0.000 2.000", "Pd 1.376 1.945 3.376", "Pd 0.000 0.000 4.751", "Pd 1.375 1.945 6.141", "Pd -0.001 0.000 7.504", "Pd 1.374 1.945 8.888", "Pd -0.002 0.000 10.269", "Pd 1.373 1.945 11.647", "Pd -0.004 0.000 13.040", "Pd 1.371 1.945 14.441", "Pd -0.006 0.000 15.868", "V 1.369 1.945 17.037", "V 2.743 3.890 18.490"]}, "with 3 layers": {"neighbours_beneath_from_the_first_layer_up": ["2 Pd at 2.57 Å, 1 Pd at 2.60 Å and 2 Pd at 2.76 Å", "2 V at 2.46 Å and 1 Pd at 2.58 Å", "2 V at 2.46 Å, 1 V at 2.55 Å and 2 V at 2.80 Å"], "bader_charges_from_the_first_layer_up_e": [0.65, 0.2, 0.0], "Hirshfeld_moments_from_the_first_layer_up_muB": [-0.46, -0.8, 2.03], "top_layer's_d_band_centre_within_-10_to_8_eV_of_the_Fermi_level_eV": 0.78, "work_function_eV": 4.05, "atoms_ang": ["Pd 0.000 0.000 2.000", "Pd 1.376 1.945 3.376", "Pd 0.000 0.000 4.751", "Pd 1.376 1.945 6.141", "Pd 0.001 0.000 7.506", "Pd 1.377 1.945 8.889", "Pd 0.002 0.000 10.271", "Pd 1.378 1.945 11.650", "Pd 0.001 0.000 13.043", "Pd 1.388 1.945 14.446", "Pd 0.024 0.000 15.861", "V 1.217 1.945 17.037", "V 1.998 3.890 18.326", "V 3.050 5.836 19.414"]}, "with the buried layer": {"top_atoms_ang": ["Pd 0.000 0.000 13.054", "Pd 1.376 1.945 14.430", "V 0.000 0.000 15.677", "Pd 1.376 1.945 17.059"]}}, "notes_on_the_results": {"doubts": ["The program questioned the state or energy of the clean slab in r²SCAN+rVV10 (unconfirmed_state), the free atom in PBEsol (fractionally_occupied_shell), the free atom in rev-vdW-DF2 (fractionally_occupied_shell) and the clean slab in RPBE (unconfirmed_state).", "The clean slab is magnetic in r²SCAN+rVV10 and RPBE, which may be an artefact, and the energies there include whatever of that magnetism the metal quenches."]}, "run_times": ["r²SCAN+rVV10 relaxation of a bulk metal in the DFT code, 2 runs (1 atoms): 9 to 10 s each on 8 vCPUs (AMD EPYC).", "r²SCAN+rVV10 relaxation of a clean slab (11 atoms): 249 s on 16 vCPUs (AMD EPYC).", "r²SCAN+rVV10 relaxation of whole layers, with the search for lower states, in the DFT code, 16 runs (12 to 14 atoms): 281 to 2,228 s each on 8 vCPUs (AMD EPYC, AMD EPYC 9755, Intel Xeon).", "r²SCAN+rVV10 relaxation of whole layers from a shifted start, with no symmetry, in the DFT code, 4 runs (12 to 14 atoms): 279 to 462 s each on 8 vCPUs (AMD EPYC, Intel Xeon).", "PBEsol relaxation of a bulk metal in the DFT code, 2 runs (1 atoms): 7 to 11 s each on 8 vCPUs (AMD EPYC).", "PBEsol relaxation of a clean slab (11 atoms): 46 s on 16 vCPUs (AMD EPYC).", "PBEsol relaxation of whole layers, with the search for lower states, in the DFT code, 4 runs (12 to 14 atoms): 139 to 306 s each on 8 vCPUs (AMD EPYC).", "PBEsol relaxation of whole layers from a shifted start, with no symmetry, in the DFT code, 4 runs (12 to 14 atoms): 203 to 254 s each on 8 vCPUs (AMD EPYC).", "rev-vdW-DF2 relaxation of a bulk metal in the DFT code, 2 runs (1 atoms): 9 to 11 s each on 8 vCPUs (AMD EPYC).", "rev-vdW-DF2 relaxation of a clean slab (11 atoms): 37 s on 16 vCPUs (AMD EPYC).", "rev-vdW-DF2 relaxation of whole layers, with the search for lower states, in the DFT code, 4 runs (12 to 14 atoms): 198 to 314 s each on 8 vCPUs (AMD EPYC).", "rev-vdW-DF2 relaxation of whole layers from a shifted start, with no symmetry, in the DFT code, 4 runs (12 to 14 atoms): 148 to 277 s each on 8 vCPUs (AMD EPYC).", "RPBE relaxation of a bulk metal in the DFT code, 2 runs (1 atoms): 10 to 12 s each on 8 vCPUs (AMD EPYC).", "RPBE relaxation of a clean slab (11 atoms): 29 s on 16 vCPUs (AMD EPYC).", "RPBE relaxation of whole layers, with the search for lower states, in the DFT code, 4 runs (12 to 14 atoms): 142 to 251 s each on 8 vCPUs (AMD EPYC).", "RPBE relaxation of whole layers from a shifted start, with no symmetry, in the DFT code, 4 runs (12 to 14 atoms): 167 to 218 s each on 8 vCPUs (AMD EPYC).", "r²SCAN+rVV10 single point of a clean slab, with the search for lower states, in the DFT code (11 atoms): 215 s on 16 vCPUs (AMD EPYC).", "r²SCAN+rVV10 states of a free atom in the DFT code (1 atoms): 68 s on 8 vCPUs (AMD EPYC).", "PBEsol single point of a clean slab, with the search for lower states, in the DFT code (11 atoms): 67 s on 16 vCPUs (AMD EPYC).", "PBEsol states of a free atom in the DFT code (1 atoms): 22 s on 8 vCPUs (AMD EPYC).", "rev-vdW-DF2 single point of a clean slab, with the search for lower states, in the DFT code (11 atoms): 74 s on 16 vCPUs (AMD EPYC).", "rev-vdW-DF2 states of a free atom in the DFT code (1 atoms): 48 s on 8 vCPUs (AMD EPYC).", "RPBE single point of a clean slab, with the search for lower states, in the DFT code (11 atoms): 130 s on 16 vCPUs (AMD EPYC).", "RPBE states of a free atom in the DFT code (1 atoms): 31 s on 8 vCPUs (AMD EPYC)."]}